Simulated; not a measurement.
{"film": "amorphous In–Mg oxide (In:Mg = 5:1)", "defect": "an oxygen vacancy", "series": "Oxygen vacancies in amorphous In–Mg oxide (In:Mg = 5:1), from site to site", "method": "Plane-wave PAW DFT in our DFT code, at the one k-point (¼, ¼, ¼) and at the film's own fixed lattice. r²SCAN found the structures, with the middle of a smooth cutoff at 330 eV in the searches and then at 540 eV. HSE06, DD-PBE0 and HISS are single points at those structures, at 510 eV. DD-PBE0 has 1/ε∞ = 0.254 of exact exchange, by the film's calculated ε∞, and HISS is a double range-separated hybrid. An even number of electrons was relaxed without spin, and then tested for a lower magnetic state in r²SCAN, but in the hybrids only at saddles with a narrow gap. \"HSE06, relaxed\" is no single point, but has each structure converged again in HSE06. At each charge DFT relaxed starting structures about the site, and for a full shell that stayed there a learned potential proposed more. The lowest form at the site was taken, which needn't be the lowest in the cell. Where hops were searched, it then settled, step by step, into any lower minimum that it reaches with its electrons kept, either over less than 0.2 eV or, if that minimum is no hop away, by a way no higher than its lowest hop. Values are for the settled form unless they say otherwise. A vacancy lies at that O site of the perfect film which is left over when all O are matched to those by the least movement, so it can move while trapped electrons stay on some of the same metals. An ionised one often settles at another site, and its main level then includes that move. Annealing, which wasn't done, would let an ionised one find lower sites and the glass close up further about it, and so raise its levels. Where no other start held two electrons, some moved metals or an O by 1 to 3 Å to make room for them, and how fast such a form arises is unknown. A hop moves an O or H by over 1.5 Å to another site, or changes what an H is bonded to. It keeps any trapped electrons at every minimum and saddle on its way, and in r²SCAN has a barrier back of at least 0.15 eV. Its barrier is r²SCAN's highest saddle over the start, with no zero-point energy or correction for images. Where it has several, those within 0.1 eV of that one were tested too, and some lower ones, as where its prefactor is large. Its rate adds the waiting time over any of them that lengthens the wait by a quarter or more in some method. An untested one may still be the slowest. A rate is along that one way, and counts no time in any minimum but the start. A hop's end may fall further. A single hop may be undone, so these aren't the activation energies of diffusion. Climbing-image nudged elastic bands (NEBs) ran towards the likeliest neighbouring minima. A saddle was sought at each hump, and any that converged was relaxed down both sides, until saddles, or NEBs with no hump, joined the two ends, or a few rounds had run. The lowest hops found are given, with each sort of end in turn. Rates are from harmonic transition-state theory with quantum modes and no thermal expansion, times Skodje and Truhlar's tunnelling factor for a parabolic barrier. A prefactor is one saddle's rate divided by exp(−barrier/kT), so it includes the zero-point energy, which the barrier leaves out. Every method's rate has r²SCAN's prefactor, in which any other mode within 15 cm⁻¹ of zero counts as 15. The modes are the whole cell's, at the lower cutoff. Structures and charges are r²SCAN's. A metal counts as bonded to O and to H within 2.65 and 2.45 Å for In and 2.65 and 2.45 Å for Mg. A bond to O is broken or made if it passes that by 0.15 Å on both sides. Coordinates are in Å from the O, the vacant site, the H or the middle of two H.", "film's_making": "The film is modelled by 6 cubic and periodic cells of 145 atoms, with no surface and no hydrogen of their own. They're fully oxidised (In at +3, Mg at +2), so no cation dopes them, and they have no carriers. A learned potential cooled each from a melt, at 30 K/ps from 1,900 to 700 K, at no pressure. Its cations began mixed at random, and cells so small can't show whether they would separate. 2 more of this film's cells were dropped for beginning to crystallise. r²SCAN relaxed the cells to zero pressure, though a cube keeps a shear stress, mostly of 1 to 2 GPa, and aged them: it put a vacancy (neutral, and +2) or a proton at each O, or a hydride beside each metal atom, relaxed, undid that and relaxed again, and kept forms that were over 0.04 eV lower with no O–O or metal–metal bond. A wider search can still find lower ones. A sputtered or ALD film isn't made so, and its structure may differ.", "known_errors": "A random sample of defects was repeated, across some tens of amorphous oxides of In or Sn with various other cations. At the same structures, 55 r²SCAN barriers differed in VASP by 0.04 eV (root mean square; 5% of their mean). Against the RPA at the same structures, 227 barriers differed by 14% of their mean in r²SCAN, 8% in HSE06, 7% in DD-PBE0 and 18% in HISS (root mean squares). On average r²SCAN's were 7% lower, and HISS's 7% higher. The following tests are of the same methods in amorphous In–Ga–Zn oxides, and not in this film. At 34 sites r²SCAN's search was repeated with twice the effort and another seed. Of their 50 lowest barriers, 37 stayed within 0.05 eV. The rest moved by a median of 24%, and three several-fold, mostly as the defect began in another form. At the full cutoff and with opposite finite differences, 12 hops' r²SCAN prefactors moved by 0.08 of a decade (root mean square; 20%), but the harmonic approximation itself wasn't tested. Converged again in cells eight times as large, in r²SCAN at the lower cutoff, 61 barriers moved by 0.10 eV (root mean square; 12% of their mean), and most where the defect rearranges the film widely. Nine more had saddles whose filled level lay over r²SCAN's conduction edge or within 0.3 eV of it, and at least four of those ionised. Even with their electrons kept at the defect, the nine fell by 25% on average (17% in HSE06 at those structures), and two by over 75%. ", "lab_check": "Nothing that this method gives for defects in this film has been checked against measurements. Against six measured amorphous oxides with Sn or Mg, HSE06's gaps were on average 31% too narrow, and HISS's and DD-PBE0's 12 and 15% off (root mean squares). What follows is of the same method in oxides of In, Ga and Zn alone. We found no measured barrier or rate that is known to be this defect's, so these values are unchecked. Models of films' anneals and transistors' drift that were built on like calculations have missed their tests against measurements.", "cell": {"atoms": "In50 Mg10 O85", "side_Å": 12.41, "film's_density_g/cm³": 6.47}, "site": "cell 1, site 112 (In3Mg), an O that was chosen at random, apart from its cell's others", "charges": [{"charge": "+2", "start": {"vacant_O_site_in_the_perfect_film": {"its_metals_(and_how_many_O_each_has)": "Mg at 2.13 Å (4 O), In at 2.18 Å (6 O), In at 2.19 Å (6 O), In at 2.26 Å (5 O)", "Bader_charge_e": -1.37, "electron's_potential_energy_over_the_mean_at_O_eV": -0.08}}, "search": "14 relaxations at neighbouring places, 34 NEBs and 37 saddles", "hops": [{"hop": "the vacancy moves", "saddles_on_the_way": 2, "at_the_highest": "a rearrangement on the way", "film's_change": {"furthest_move": "O by 2.60 Å", "move_over_0.5_Å": "2 O and 2 In", "bonds_broken": "1 In–O and 3 Mg–O", "bonds_made": "3 In–O"}, "saddle": {"its_unstable_mode_moves_most": "O", "moving_O's_metals": "Mg at 2.11 Å (4 O), In at 2.16 Å (6 O)", "atoms_within_3.5_Å_of_the_moving_O_xyz": "O 0.00 0.00 0.00; Mg -1.22 0.49 -1.65; In 0.15 -1.87 1.08; Mg 2.43 -0.91 -0.83; In -0.36 1.47 2.33; O -0.17 -0.59 2.90; O 2.46 1.12 -1.34; O 2.39 -1.76 1.11; O -1.74 -1.28 -2.36; Mg 0.03 -2.02 -2.49; O -3.01 -1.02 0.54; O -0.47 -3.19 -0.48; In 2.68 2.11 0.41; O 1.38 2.50 1.99", "imaginary_wavenumber_cm⁻¹": 132}, "end": {"metals_about_the_emptied_site": "In2Mg2"}, "end_over_the_start_eV": {"r²SCAN": -0.91, "HSE06": -0.96, "DD-PBE0": -0.97, "HISS": -1.05, "HSE06, relaxed": -0.98}, "barrier_eV": {"r²SCAN": 0.42, "HSE06": 0.48, "DD-PBE0": 0.48, "HISS": 0.55, "HSE06, relaxed": 0.46}, "barrier's_range_across_methods": {"eV": 0.13, "percent_of_their_mean": 28}, "zero-point_change_eV": -0.03, "rates": {"100 °C": {"prefactor_THz": 25.0, "log10_of_the_rate_per_second": {"r²SCAN": 7.8, "HSE06": 7.0, "DD-PBE0": 7.0, "HISS": 5.9, "HSE06, relaxed": 7.2}, "range_in_decades": 1.8}, "250 °C": {"prefactor_THz": 23.0, "log10_of_the_rate_per_second": {"r²SCAN": 9.3, "HSE06": 8.8, "DD-PBE0": 8.8, "HISS": 8.0, "HSE06, relaxed": 8.9}, "range_in_decades": 1.3}, "400 °C": {"prefactor_THz": 22.0, "log10_of_the_rate_per_second": {"r²SCAN": 10.2, "HSE06": 9.8, "DD-PBE0": 9.8, "HISS": 9.2, "HSE06, relaxed": 9.9}, "range_in_decades": 1.0}}}, {"hop": "the vacancy moves", "saddles_on_the_way": 3, "film's_change": {"furthest_move": "O by 2.41 Å", "move_over_0.5_Å": "5 O, 4 In and 1 Mg", "bonds_broken": "8 In–O and 5 Mg–O", "bonds_made": "8 In–O"}, "saddle": {"its_unstable_mode_moves_most": "O", "moving_O's_metals": "In at 2.03 Å (4 O), In at 2.05 Å (4 O), In at 2.57 Å (6 O), In at 2.58 Å (6 O)", "atoms_within_3.5_Å_of_the_moving_O_xyz": "O 0.00 0.00 0.00; In -1.27 -0.85 1.34; In 1.36 -1.21 -0.96; In 1.15 2.16 0.78; In -0.55 1.77 -1.79; O -0.76 2.62 0.14; O 1.60 1.85 -1.29; O -1.61 0.77 2.62; O 2.81 -1.56 0.52; O 0.33 -2.96 -1.54; O 1.81 -0.55 -2.81; O 1.21 1.29 2.94; O -0.83 -3.01 1.50; In 2.64 -0.24 2.28", "imaginary_wavenumber_cm⁻¹": 66}, "end": {"metals_about_the_emptied_site": "In4"}, "end_over_the_start_eV": {"r²SCAN": 0.07, "HSE06": 0.19, "DD-PBE0": 0.19, "HISS": 0.28, "HSE06, relaxed": 0.12}, "barrier_eV": {"r²SCAN": 0.8, "HSE06": 0.8, "DD-PBE0": 0.79, "HISS": 0.79, "HSE06, relaxed": 0.79}, "barrier's_range_across_methods": {"eV": 0.01, "percent_of_their_mean": 1}, "zero-point_change_eV": 0.0, "rates": {"100 °C": {"prefactor_THz": 19.0, "log10_of_the_rate_per_second": {"r²SCAN": 2.5, "HSE06": 2.5, "DD-PBE0": 2.6, "HISS": 2.6, "HSE06, relaxed": 2.6}, "range_in_decades": 0.1}, "250 °C": {"prefactor_THz": 22.0, "log10_of_the_rate_per_second": {"r²SCAN": 5.6, "HSE06": 5.7, "DD-PBE0": 5.7, "HISS": 5.7, "HSE06, relaxed": 5.7}, "range_in_decades": 0.1}, "400 °C": {"prefactor_THz": 23.0, "log10_of_the_rate_per_second": {"r²SCAN": 7.4, "HSE06": 7.4, "DD-PBE0": 7.4, "HISS": 7.5, "HSE06, relaxed": 7.4}, "range_in_decades": 0.1}}}, {"hop": "the vacancy moves", "saddles_on_the_way": 2, "at_the_highest": "a rearrangement on the way", "film's_change": {"furthest_move": "O by 3.36 Å", "move_over_0.5_Å": "8 O, 2 In and 1 Mg", "bonds_broken": "7 In–O and 5 Mg–O", "bonds_made": "9 In–O and 1 Mg–O"}, "saddle": {"its_unstable_mode_moves_most": "O", "moving_O's_metals": "In at 2.08 Å (5 O), In at 2.24 Å (6 O), Mg at 2.29 Å (6 O)", "atoms_within_3.5_Å_of_the_moving_O_xyz": "O 0.00 0.00 0.00; In -1.05 -0.34 -1.76; In -1.50 -0.82 1.45; Mg 0.87 1.53 1.47; O -1.13 1.24 2.02; In 1.77 -1.59 1.28; In -1.78 2.18 0.17; O -0.06 -2.35 1.62; O -2.24 -1.73 -0.48; O 0.68 0.71 -2.70; O 2.38 1.80 0.14; O 1.44 -0.06 2.73; O 0.07 3.33 0.23; In 2.60 1.13 -1.84", "imaginary_wavenumber_cm⁻¹": 119}, "end": {"metals_about_the_emptied_site": "In3Mg2"}, "end_over_the_start_eV": {"r²SCAN": -1.32, "HSE06": -1.38, "DD-PBE0": -1.39, "HISS": -1.51, "HSE06, relaxed": -1.37}, "barrier_eV": {"r²SCAN": 0.95, "HSE06": 1.04, "DD-PBE0": 1.04, "HISS": 1.12, "HSE06, relaxed": 0.99}, "barrier's_range_across_methods": {"eV": 0.17, "percent_of_their_mean": 16}, "zero-point_change_eV": 0.0, "rates": {"100 °C": {"prefactor_THz": 4.5, "log10_of_the_rate_per_second": {"r²SCAN": -0.2, "HSE06": -1.4, "DD-PBE0": -1.4, "HISS": -2.5, "HSE06, relaxed": -0.7}, "range_in_decades": 2.3}, "250 °C": {"prefactor_THz": 4.7, "log10_of_the_rate_per_second": {"r²SCAN": 3.5, "HSE06": 2.6, "DD-PBE0": 2.6, "HISS": 1.9, "HSE06, relaxed": 3.2}, "range_in_decades": 1.6}, "400 °C": {"prefactor_THz": 4.8, "log10_of_the_rate_per_second": {"r²SCAN": 5.6, "HSE06": 4.9, "DD-PBE0": 4.9, "HISS": 4.3, "HSE06, relaxed": 5.3}, "range_in_decades": 1.3}}}]}, {"charge": "0", "start": {"vacant_O_site_in_the_perfect_film": {"its_metals_(and_how_many_O_each_has)": "Mg at 2.13 Å (4 O), In at 2.18 Å (6 O), In at 2.19 Å (6 O), In at 2.26 Å (5 O)", "Bader_charge_e": -1.37, "electron's_potential_energy_over_the_mean_at_O_eV": -0.08}, "trapped_electrons": {"of_the_highest_filled_level": "In with 3 O has 20% (and gains 0.62 e), In with 4 O has 15% (and gains 0.46 e)", "closest_of_those_metals": "In–In at 3.07 Å, against 3.21 in the perfect film"}}, "search": "15 relaxations at neighbouring places, 15 NEBs and 17 saddles", "ionising": "It can give electrons to the conduction band. In r²SCAN the lowest such way found has its top 0.02 eV over the start. That is only an upper bound, and has no rate, since the band lies well over its true edge at this k-point.", "hops": "None with a converged saddle and its electrons trapped all the way was found within about 3.5 eV, which doesn't show that there is none.", "notes": ["The search went on past any minimum in which its electrons stayed on the same two metals, or in the same lone pair of a Sn, Sb or Ge, and counted that as its own site."]}], "note_on_the_runs": "A run of rough relaxations has up to four, with the time of all and the steps of the longest.", "run_times": ["rough r²SCAN relaxations of a search, in our DFT code, 8 runs (144 atoms): 191 to 988 s each on 4 vCPUs (AMD EPYC, Intel Xeon).", "rough r²SCAN bands, with their saddles and descents, in our DFT code, 49 runs (144 atoms): 117 to 4,983 s each on 4 vCPUs (AMD EPYC, Intel Xeon).", "r²SCAN saddle search and single point, in our DFT code, 4 runs (144 atoms): 187 to 618 s each on 8 vCPUs (AMD EPYC, Intel Xeon).", "single points in HSE06, DD-PBE0, HISS, with the search for lower states, in our DFT code, 6 runs (144 atoms): 34 to 45 s each on one H100.", "HSE06 saddle search and single point, in our DFT code, 3 runs (144 atoms): 31 to 41 s each on one H100.", "r²SCAN relaxation and single point, in our DFT code, 3 runs (144 atoms): 119 to 517 s each on 8 vCPUs (AMD EPYC, Intel Xeon).", "HSE06 relaxation and single point, in our DFT code, 3 runs (144 atoms): 19 to 22 s each on one H100.", "the whole cell's rough r²SCAN force constants, by finite differences, in our DFT code, 4 runs (144 atoms): 135 to 149 s each on one H100."]}